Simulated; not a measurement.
{"material": "amorphous Si₉₄Sc₆ oxynitride with 27% N", "family": "silicate, aluminate and oxynitride glasses", "design": {"Al": 0, "Mg": 0, "Sr": 0, "La": 0, "Y": 0, "Sc": 6, "Ta": 0, "Ti": 0, "nitrogen": 27}, "nominal_atomic_percent": {"Si": 34.36, "Sc": 2.19, "O": 46.32, "N": 17.13}, "method": "One small cell of this glass, which a learned potential quenched from the melt. r²SCAN in the DFT code relaxed the atoms without spin, in a cell whose volume the potential had set, and HSE06 was run on the result. A gap lies between a cell's highest filled and lowest empty levels at Γ, so tail and defect states count. The formation energy is from the elements' crystals and O₂ and N₂ molecules, with no correction. The quench is many orders of magnitude faster than any real melt's, and the glass has no hydrogen or pores, so a deposited film may be denser or lighter. This composition may crystallise, unmix or lose nitrogen when it is really melted.", "check_against_measurements": "None of these values has been checked against measurements.", "atoms_in_the_cell": {"N": 14, "O": 36, "Sc": 2, "Si": 27}, "shows_crystalline_order": false, "formation_energy_ev_per_atom": -2.357, "r2scan_gap_ev": 2.832, "hse06_gap_ev": 3.995, "relaxation": {"converged": true, "steps": 5, "energy_change_ev": -0.122, "largest_force_left_ev_per_angstrom": 0.046}, "structure_from_the_learned_potential": {"cubic_cell_side_angstrom": 10.151, "positions_angstrom": {"N": [[5.082, 0.977, 4.482], [6.392, 3.573, 8.134], [9.486, 1.727, 1.275], [2.676, 5.117, 0.862], [8.01, 4.016, 2.532], [4.31, 2.538, 2.152], [6.185, 8.806, 3.107], [4.203, 2.928, 9.916], [4.399, 5.284, 8.708], [0.723, 3.304, 6.161], [1.454, 10.124, 2.061], [9.132, 4.32, 7.685], [10.107, 9.776, 9.483], [1.041, 8.311, 4.458]], "O": [[0.628, 2.223, 8.847], [5.17, 6.757, 2.337], [9.357, 7.145, 8.566], [8.357, 5.143, 10.103], [5.471, 0.459, 0.221], [0.063, 5.44, 1.693], [2.792, 8.945, 6.567], [3.982, 8.747, 1.066], [7.925, 1.687, 6.698], [7.464, 1.229, 3.101], [3.933, 2.677, 7.273], [6.98, 6.235, 8.059], [2.498, 7.108, 8.701], [6.911, 6.021, 4.16], [3.295, 9.769, 9.053], [5.44, 7.987, 9.284], [1.701, 4.598, 8.517], [7.379, 9.804, 5.243], [8.176, 3.975, 5.183], [8.004, 9.311, 7.766], [5.698, 3.657, 4.186], [8.325, 1.884, 9.114], [1.778, 2.632, 1.339], [0.653, 2.164, 3.671], [4.661, 7.218, 6.987], [5.707, 0.202, 7.279], [0.236, 8.92, 6.904], [1.721, 0.768, 5.622], [1.863, 5.813, 3.549], [1.603, 7.58, 1.72], [3.376, 8.571, 3.466], [10.018, 5.835, 5.315], [3.091, 2.749, 4.602], [2.251, 6.465, 6.11], [6.785, 2.448, 0.909], [7.917, 6.751, 1.963]], "Sc": [[4.098, 0.896, 6.451], [1.806, 9.15, 0.133]], "Si": [[3.185, 3.377, 1.078], [3.071, 7.423, 7.126], [0.835, 1.561, 2.144], [4.643, 8.31, 2.5], [7.139, 4.395, 4.001], [0.673, 3.53, 7.913], [1.348, 9.323, 5.838], [9.531, 4.399, 5.911], [7.231, 0.183, 6.775], [4.651, 9.327, 9.804], [6.674, 7.103, 2.96], [4.58, 2.473, 3.851], [9.685, 1.289, 9.725], [1.558, 2.319, 5.008], [7.995, 2.313, 1.972], [6.507, 0.171, 3.963], [1.814, 8.762, 2.964], [8.607, 5.314, 1.546], [5.435, 6.634, 8.315], [1.235, 6.596, 4.845], [9.446, 8.787, 8.245], [2.815, 5.523, 9.285], [8.431, 5.774, 8.614], [4.777, 3.544, 8.388], [1.575, 5.909, 1.94], [7.764, 2.802, 7.904], [5.256, 2.011, 0.756]]}}, "structure_relaxed_by_dft": {"cubic_cell_side_angstrom": 10.151, "positions_angstrom": {"N": [[5.099, 0.972, 4.483], [6.377, 3.528, 8.114], [9.493, 1.735, 1.269], [2.685, 5.136, 0.853], [8.012, 4.011, 2.54], [4.327, 2.536, 2.145], [6.184, 8.792, 3.113], [4.203, 2.923, 9.898], [4.392, 5.29, 8.669], [0.721, 3.301, 6.161], [1.482, 0.002, 2.078], [9.148, 4.335, 7.684], [10.118, 9.78, 9.472], [1.042, 8.304, 4.459]], "O": [[0.624, 2.235, 8.865], [5.163, 6.741, 2.343], [9.363, 7.144, 8.578], [8.357, 5.148, 10.104], [5.476, 0.458, 0.236], [0.059, 5.452, 1.689], [2.777, 8.95, 6.569], [3.987, 8.752, 1.09], [7.939, 1.668, 6.675], [7.47, 1.236, 3.106], [3.914, 2.693, 7.258], [6.987, 6.262, 8.063], [2.504, 7.11, 8.701], [6.907, 6.012, 4.166], [3.301, 9.764, 9.093], [5.445, 7.981, 9.315], [1.7, 4.613, 8.517], [7.389, 9.773, 5.238], [8.171, 3.972, 5.194], [7.988, 9.305, 7.776], [5.705, 3.636, 4.177], [8.303, 1.835, 9.097], [1.788, 2.657, 1.352], [0.636, 2.18, 3.667], [4.673, 7.269, 7.001], [5.716, 0.242, 7.271], [0.218, 8.915, 6.906], [1.681, 0.756, 5.605], [1.85, 5.809, 3.543], [1.586, 7.596, 1.734], [3.376, 8.558, 3.475], [10.023, 5.832, 5.317], [3.086, 2.716, 4.59], [2.261, 6.467, 6.107], [6.797, 2.458, 0.9], [7.898, 6.742, 1.959]], "Sc": [[4.129, 0.923, 6.45], [1.814, 9.157, 0.136]], "Si": [[3.211, 3.381, 1.072], [3.078, 7.433, 7.118], [0.841, 1.585, 2.144], [4.638, 8.287, 2.51], [7.128, 4.389, 4.006], [0.666, 3.535, 7.916], [1.33, 9.32, 5.846], [9.526, 4.399, 5.918], [7.24, 0.176, 6.757], [4.663, 9.322, 9.839], [6.662, 7.088, 2.964], [4.584, 2.453, 3.836], [9.668, 1.285, 9.721], [1.555, 2.308, 4.997], [7.989, 2.311, 1.972], [6.521, 0.161, 3.963], [1.82, 8.777, 2.972], [8.599, 5.313, 1.554], [5.437, 6.651, 8.322], [1.242, 6.593, 4.847], [9.431, 8.787, 8.249], [2.823, 5.535, 9.278], [8.43, 5.772, 8.618], [4.771, 3.555, 8.368], [1.572, 5.926, 1.93], [7.73, 2.747, 7.891], [5.267, 2.015, 0.738]]}}, "run_times": ["a learned potential's quench at 7 K/ps in LAMMPS, 4 melts to a run, 4 runs (400 to 402 atoms): 4,833 to 4,953 s each on 4 vCPUs (AMD EPYC).", "a learned potential's quench of 6 small cells in LAMMPS (82 atoms): 233 s on 4 vCPUs (AMD EPYC).", "r²SCAN relaxation, 6 runs (77 to 82 atoms): 14 to 27 s each on 16 vCPUs (AMD EPYC).", "r²SCAN single point, 6 runs (77 to 82 atoms): 8 to 36 s each on 16 vCPUs (AMD EPYC, Intel Xeon).", "HSE06 single point, 6 runs (77 to 82 atoms): 22 to 97 s each on 16 vCPUs (AMD EPYC, Intel Xeon)."]}